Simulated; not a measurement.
{"reaction": "Ir(acac)(cod) + N2H4 → Ir(NH2NH)(cod) + Hacac", "what": "Protolysis in the gas: the NH2NH of N2H4 takes the place of acac on Ir, and that leaves with its H.", "abbreviations": {"Hacac": "acetylacetone (enol), C5H8O2", "acac": "acetylacetonate, C5H7O2", "cod": "1,5-cyclooctadiene, C8H12"}, "about": "One reaction of two uncharged molecules in the gas. The first is a precursor for atomic layer or chemical vapour deposition, a fragment of one or the product of its earlier exchanges, and the other a co-reactant, etchant, by-product or radical that it may meet. Such reactions run where doses overlap, and are only analogues of those on a surface. The reaction was listed by rule, so the same pair may react faster in another way, and its molecules may never have been made. Each is taken as a monomer, though some, such as BH3 and many of Al's, dimerise. Formulas show which atoms are joined, and no multiple bonds.", "method": {"program": "PySCF 2.15.1, in Gaussian basis sets with density fitting. Elements beyond Kr have scalar-relativistic core potentials, and lighter ones no relativity.", "search": "The learned potential OrbMol-v2 searched each molecule's shapes, conformers and spins. It sought the path from random guesses with the bonds half made, and by drawing the free molecules together, and followed each saddle down on both sides. Isomers of one complex are taken to interconvert freely.", "structures": "The lowest few forms of each molecule and the lowest path's saddles were relaxed in ωB97X-D3(BJ), in def2-TZVP with def2-SVP on C and H. So were that path's intermediates, and the reactants' complex and the deepest one where the potential binds them by over 34 kJ/mol, in one whole spin. That functional also gave the harmonic vibrations (by finite differences), the dipoles, the Mayer bond orders and the Hirshfeld charges, whose free atoms are spherical, spin-restricted Hartree–Fock ones.", "energies": "Single points on those structures in def2-TZVPD, with no counterpoise correction. ωB97M-V is the main method, and each molecule has the spin that is lowest in it. Open shells are unrestricted, and so is a singlet saddle, pair's complex or molecule with a partly filled d shell, where ωB97X-D3(BJ) finds that lower. Those states were tested for stability only in that functional, from which the others start. The d⁰ molecules of Cr, Ru and Os were tested too, unless a doubt says otherwise, but are taken as open shells only where all four functionals prefer that by 8 kJ/mol or more, since exact exchange favours it. Other singlet molecules are restricted and untested. r²SCAN has no exact exchange, and usually puts barriers too low. Spin–orbit coupling is left out, but for the levels of free O, OH and halogen atoms, which are from separate first-order PBE0 runs in our DFT code.", "thermal_terms": "Ideal gases at 1 bar, of rigid rotors with unscaled harmonic vibrations, each in one conformer. The entropy of modes under about 100 cm⁻¹ is damped by Grimme's formula. All the methods share these terms.", "rates": "Transition-state theory from the free reactants over each saddle, with Eckart's tunnelling. That is in series with their meeting, as hard spheres 5 Å across, and with the products' parting, by detailed balance with such a meeting (or for a single product, with its falling apart at kT/h). They're forward rates, in the limit of high pressure, with any complex in a steady state. An error of 10 kJ/mol changes one eightfold at 300 °C. The shared entropies' error can be tenfold too, and isn't in the spread."}, "known_errors": ["Against measurements on small molecules, ωB97M-V missed three of our five marks. Its reaction enthalpies are off by 7 kJ/mol on average (8%) in 27 cases with no transition metal, which passed, and by 20 (24%) in 14 with one, which missed. Its 16 rates of abstraction are off threefold on average, which passed. Its 12 other rates are off twentyfold, and their changes between like cases by 106%, which missed. The worst are its only two of transition metals: Ti(NMe2)4 with NH3 is ten million times too slow, for no known reason, and Fe(CO)4 with H2, which changes spin, 20,000 times too fast. Its 20 activation energies are off by 7 kJ/mol (42%), which missed. In that order CCSD(T), which lacks that Ti case, is off by 6%, 16%, elevenfold, eightfold and 21%. Four more cases have no calculated rate. Nearly all the rates are of silanes and germanes, and none is of Mo, W, Ru, Rh or Ir, nor of an exchange between centres, a silylation, an addition to an oxo or a transfer of O.", "In 47 random cases with a rate, most of them small, a separate search from other random starts gave one over ten times higher in 1 (2%), by 300,000 times, and over ten times lower in 2.", "DFT refines only the potential's lowest saddle for a stage, unless that fails. "], "molecules": {"Ir(acac)(cod)": {"spin": "singlet", "reacting_bonds": ["Ir–O 2.06 Å, order 0.44; summed over that group's 2 donor atoms, 0.87"], "charges_e": ["Ir +0.20"], "dipole_D": 1.87, "symmetry_number": 2}, "N2H4": {"spin": "singlet", "reacting_bonds": ["H–N 1.02 Å, order 0.99"], "dipole_D": 2.04, "symmetry_number": 2}, "Ir(NH2NH)(cod)": {"spin": "singlet", "reacting_bonds": ["Ir–N 2.01 Å, order 0.77; summed over that group's 2 donor atoms, 1.26"], "charges_e": ["Ir +0.14"], "dipole_D": 2.69, "symmetry_number": 1}, "Hacac": {"spin": "singlet", "reacting_bonds": ["H–O 1.01 Å, order 0.86"], "dipole_D": 3.23, "symmetry_number": 1}}, "reaction_enthalpy_at_298_K_kJ_mol": {"ωB97M-V": 108.9, "PW6B95-D3(BJ)": 104.0, "PBE0-D3(BJ)": 99.1, "r²SCAN-D4": 102.2, "range": "9.8 kJ/mol, 9% of their mean size", "signs": "agree"}, "of_which_zero_point_kJ_mol": -2.0, "reaction_entropy_at_298_K_J_mol_K": 25.5, "ωB97M-V_reaction_free_energy_at_1_bar_kJ_mol": {"100 °C": 98.9, "200 °C": 95.7, "300 °C": 92.4, "400 °C": 89.0}, "paths": [{"whole_spin": "singlet", "tries": 224, "path": "The lowest found. A lower one may exist.", "stages": [{"saddle_between": "the reactants' complex and the products' complex, by descents on the potential, whose saddle is like this one", "imaginary_mode_cm-1": "130i", "enthalpy_over_the_free_reactants_at_298_K_kJ_mol": {"ωB97M-V": 77.1, "PW6B95-D3(BJ)": 77.5, "PBE0-D3(BJ)": 64.5, "r²SCAN-D4": 58.6, "range": "18.9 kJ/mol, 27% of their mean size", "signs": "agree"}, "of_which_zero_point_kJ_mol": -0.5, "entropy_at_298_K_J_mol_K": -169.7, "parting": ["Ir–O 2.10 Å, order 0.31; summed over that group's 2 donor atoms, 0.33", "H–N 2.37 Å, order 0.06"], "forming": ["Ir–N 1.96 Å, order 0.86; summed over that group's 2 donor atoms, 0.90", "H–O 1.00 Å, order 0.76"], "other_bonds_between_the_two": ["Ir–H 2.16 Å, order 0.19"], "charge_on_the_first_reactants_atoms_e": 0.06, "structure_Å": "Ir 0.00 0.00 0.00; C -4.48 -2.56 0.43; H -5.23 -1.93 0.92; H -4.95 -3.14 -0.37; H -4.08 -3.25 1.20; C -3.36 -1.70 -0.08; O -2.82 -1.00 0.90; C -3.04 -1.69 -1.42; H -3.69 -2.32 -2.03; C -2.08 -0.94 -2.18; C -2.23 -1.02 -3.68; H -1.51 -0.35 -4.17; H -2.05 -2.06 -4.01; H -3.25 -0.75 -3.98; O -1.13 -0.25 -1.76; C 0.36 -0.21 2.03; H -0.31 0.45 2.60; C 1.48 0.42 1.41; H 1.57 1.50 1.54; C 2.80 -0.31 1.17; H 3.63 0.40 1.29; H 2.95 -1.07 1.95; C 2.85 -0.94 -0.23; H 3.53 -1.82 -0.24; H 3.28 -0.21 -0.94; C 1.47 -1.30 -0.74; H 1.40 -1.37 -1.84; C 0.51 -2.06 0.00; H -0.22 -2.64 -0.59; C 0.79 -2.62 1.39; H 1.87 -2.84 1.49; H 0.29 -3.59 1.50; C 0.32 -1.66 2.49; H -0.73 -1.89 2.75; H 0.91 -1.78 3.42; N -1.05 1.65 0.23; H -1.68 1.93 -0.50; H -2.01 -0.48 0.64; N -1.05 2.64 1.24; H -1.41 2.25 2.11; H -0.09 2.93 1.43"}], "lowest_complexes_found": [{"what": "the reactants' complex", "enthalpy_over_the_free_reactants_at_298_K_kJ_mol": {"ωB97M-V": -20.8, "PW6B95-D3(BJ)": -10.7, "PBE0-D3(BJ)": -17.3, "r²SCAN-D4": -19.9, "range": "10.1 kJ/mol, 59% of their mean size", "signs": "agree"}, "entropy_at_298_K_J_mol_K": -163.2, "parting": ["Ir–O 2.07 Å, order 0.41; summed over that group's 2 donor atoms, 0.68", "H–N 1.02 Å, order 0.98"], "forming": ["Ir–N 2.31 Å, order 0.32; summed over that group's 2 donor atoms, 0.35", "H–O 2.12 Å, order 0.03"], "charge_on_the_first_reactants_atoms_e": -0.18}]}], "rates": {"°C": [100, 200, 300, 400], "log10_rate_constant_cm3_per_molecule_and_s": {"ωB97M-V": [-26.1, -23.7, -22.1, -20.9], "PW6B95-D3(BJ)": [-26.2, -23.7, -22.1, -20.9], "PBE0-D3(BJ)": [-24.4, -22.3, -20.9, -19.9], "r²SCAN-D4": [-23.6, -21.6, -20.4, -19.5], "range": [2.6, 2.1, 1.7, 1.4]}, "ωB97M-V_log10_chance_per_collision": [-16.7, -14.3, -12.8, -11.6], "ωB97M-V_limited_at_300_°C_by": "a saddle", "ωB97M-V_tunnelling_factor_at_the_highest_saddle": [1.0, 1.0, 1.0, 1.0]}, "run_times": ["search over shapes, conformers and spins, with the learned potential OrbMol-v2, 2 runs (26 to 35 atoms): 113 to 185 s each on 16 vCPUs (AMD EPYC, Intel Xeon).", "ωB97X-D3(BJ) relaxations and vibrations, and single points in four functionals, in PySCF (35 atoms): 6,619 s on 16 vCPUs (AMD EPYC).", "search over shapes, conformers and spins, with the learned potential OrbMol-v2, 2 runs (6 to 15 atoms): 16 to 67 s each on 4 vCPUs (AMD EPYC).", "ωB97X-D3(BJ) relaxations and vibrations, and single points in four functionals, in PySCF (6 atoms): 35 s on 4 vCPUs (AMD EPYC).", "ωB97X-D3(BJ) relaxations and vibrations, and single points in four functionals, in PySCF, 2 runs (15 to 26 atoms): 399 to 4,569 s each on 8 vCPUs (AMD EPYC).", "search for a reaction's path, with the learned potential OrbMol-v2, 2 runs (41 atoms): 5,059 to 7,044 s each on 16 vCPUs (AMD EPYC).", "ωB97X-D3(BJ) saddle search and vibrations, and single points in four functionals, in PySCF (41 atoms): 6,917 s on 32 vCPUs (AMD EPYC).", "ωB97X-D3(BJ) relaxation of a complex, its vibrations, and single points in four functionals, in PySCF (41 atoms): 8,770 s on 32 vCPUs (AMD EPYC)."]}